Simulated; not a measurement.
{"formula": "FrSiS3", "space_group": "Cc", "property": "orbital make-up of the electronic states", "method": {"name": "r²SCAN+rVV10, with Löwdin's projections of the states", "program": "our DFT code", "known_error": "In our tests on 61 crystals, our DFT code and VASP agreed within 0.05 eV on a centre and 1 point on a share nine times in ten, but another choice of orbitals often changes a share by 10 to 60% of itself, and typically moves a centre by 0.1 eV, or by 0.3 for an early metal's d and 0.7 for a metal's p."}, "notes": ["Our DFT code projects the states on free atoms' orbitals, made orthogonal by Löwdin's method, and our own script averages over energy, so counts and shares are approximate.", "A shell's centre is the mean energy of the middle 80% of its filled states, over all its element's atoms, and its marks are the means around their 10% and 90% points. Its count includes its share of the bonds, so a formally empty shell has one too.", "Energies are from the valence-band top, and states are counted down to −17 eV. A shell may have gaps between its marks, so its centre is a mean and needn't be a level. Weight in a distant band can pull a mark far out, and the centre too.", "The shares of the highest filled and the lowest empty state are means over any states that are degenerate with them. Those within 0.3 eV can differ, since a flatter band nearby can outweigh that state.", "The rest of the states lies in shells that aren't named, such as most elements' outer s, or in no orbital, as between the atoms. Most metals' empty p shells aren't projected on, so their neighbours' counts and shares take in part of that weight.", "The values leave out spin–orbit coupling.", "The remaining notes are on the crystal's structure and ground state.", "Nearly all the compounds of Fr from which the hull is built are copies of like elements' compounds, so a missing competing phase is likelier than usual.", "The gap in r²SCAN+rVV10 is typically 20 to 30% too narrow, by our tests."], "caution": "The crystal's structure or ground state is in some doubt; see the notes after the results.", "structure": {"cell": {"a": 7.741, "b": 12.517, "c": 12.03, "beta": 91.64}, "sites": [["Fr", "4a", 0, 0.0886, 0], ["Fr", "4a", 0.101, 0.2241, 0.3019], ["Si", "4a", 0.1036, 0.4471, 0.7395], ["Si", "4a", 0.4611, 0.0526, 0.4983], ["S", "4a", 0.1429, 0.294, 0.8225], ["S", "4a", 0.2088, 0.3626, 0.978], ["S", "4a", 0.2815, 0.1472, 0.5678], ["S", "4a", 0.3183, 0.4594, 0.2307], ["S", "4a", 0.3907, -0.0103, 0.3334], ["S", "4a", 0.505, 0.1018, 0.0783]], "relaxed_in": "r²SCAN+rVV10", "starting_structure": "a guess, made by putting other elements into another crystal's structure, with its cell estimated from like compounds, by learned potentials and a fit to DFT's volumes"}, "values": {"filled_shells": {"Si 3p": {"electrons_per_atom": 2.2, "centre_eV": null, "lower_mark_eV": null, "upper_mark_eV": -2.1}, "S 3p": {"electrons_per_atom": 4.6, "centre_eV": -2.2, "lower_mark_eV": -5.8, "upper_mark_eV": -0.3}}, "shares_within_0.3_eV_of_the_valence_band_top_percent": {"S 3p": 95, "Si 3p": 1, "the rest": 4}, "shares_within_0.3_eV_of_the_conduction_band_bottom_percent": {"S 3p": 72, "Si 3p": 7, "the rest": 21}, "shares_of_the_highest_filled_state_percent": {"S 3p": 96, "Si 3p": 1, "the rest": 4}, "shares_of_the_lowest_empty_state_percent": {"S 3p": 66, "Si 3p": 8, "the rest": 26}}, "ground_state": {"method": "r²SCAN+rVV10", "program": "our DFT code", "energy_above_hull_meV_per_atom": 0, "magnetic_order": "none"}, "notes_on_the_results": {"notes": ["Part of Si 3p lies far down, among the s bands, which pull its lower mark down to −13.1 eV, and can pull its centre too, which comes out at −6.41 eV, so neither is given as a value.", "The remaining notes are on the crystal's structure and ground state.", "The crystal's relaxation moved far from the starting structure."]}, "run_times": {"this_property": ["Our DFT code, r²SCAN+rVV10 single point with density of states (20 atoms, 48 k-points, 405-point k-mesh for the density of states): 4.0 min on 16 vCPUs (Intel Xeon)."]}}